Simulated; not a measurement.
{"material": "amorphous Si₈₀Al₁₄Ti₆ oxynitride with 30% N", "family": "silicate, aluminate and oxynitride glasses", "design": {"Al": 14, "Mg": 0, "Sr": 0, "La": 0, "Y": 0, "Sc": 0, "Ta": 0, "Ti": 6, "nitrogen": 30}, "nominal_atomic_percent": {"Si": 29.87, "Al": 5.23, "Ti": 2.24, "O": 43.86, "N": 18.8}, "method": "One small cell of this glass, which a learned potential quenched from the melt. r²SCAN in the DFT code relaxed the atoms without spin, in a cell whose volume the potential had set, and HSE06 was run on the result. A gap lies between a cell's highest filled and lowest empty levels at Γ, so tail and defect states count. The formation energy is from the elements' crystals and O₂ and N₂ molecules, with no correction. The quench is many orders of magnitude faster than any real melt's, and the glass has no hydrogen or pores, so a deposited film may be denser or lighter. This composition may crystallise, unmix or lose nitrogen when it is really melted.", "check_against_measurements": "None of these values has been checked against measurements.", "atoms_in_the_cell": {"Al": 5, "N": 15, "O": 35, "Si": 24, "Ti": 1}, "shows_crystalline_order": false, "formation_energy_ev_per_atom": -2.31, "r2scan_gap_ev": 3.456, "hse06_gap_ev": 4.676, "relaxation": {"converged": true, "steps": 6, "energy_change_ev": -0.111, "largest_force_left_ev_per_angstrom": 0.033}, "structure_from_the_learned_potential": {"cubic_cell_side_angstrom": 10.139, "positions_angstrom": {"Al": [[7.321, 5.662, 0.089], [9.45, 2.61, 6.557], [2.031, 1.051, 3.114], [9.874, 0.145, 4.49], [2.214, 5.127, 7.516]], "N": [[4.883, 8.169, 7.98], [6.552, 8.145, 3.281], [1.534, 5.829, 1.052], [9.081, 5.36, 10.019], [9.832, 4.063, 2.777], [2.784, 4.608, 5.855], [0.084, 1.027, 2.636], [8.403, 3.925, 7.445], [4.769, 6.181, 4.39], [3.846, 1.976, 9.717], [0.108, 0.241, 9.935], [8.586, 9.292, 5.43], [9.445, 1.881, 4.943], [7.582, 9.095, 8.259], [8.252, 1.559, 0.503]], "O": [[0.997, 3.03, 6.718], [7.292, 4.256, 1.395], [2.248, 7.121, 4.736], [3.307, 0.811, 1.969], [2.546, 6.82, 7.452], [0.611, 5.412, 8.363], [1.482, 9.69, 4.248], [3.995, 4.578, 0.872], [7.133, 6.949, 5.569], [10.078, 2.929, 9.165], [8.54, 6.495, 2.294], [6.904, 7.375, 0.578], [0.325, 7.768, 9.793], [5.661, 2.035, 1.512], [7.298, 4.911, 3.938], [3.478, 2.232, 6.856], [4.216, 6.937, 1.97], [2.317, 2.188, 4.416], [8.629, 9.133, 1.809], [2.758, 4.129, 8.819], [0.142, 9.133, 7.514], [5.304, 9.851, 0.373], [3.911, 8.778, 3.701], [8.946, 1.16, 7.655], [6.064, 4.618, 6.215], [7.82, 2.376, 2.938], [2.412, 4.952, 3.271], [5.072, 0.534, 7.715], [1.888, 3.198, 1.256], [6.486, 5.31, 8.794], [5.841, 2.903, 8.087], [3.572, 6.91, 9.795], [2.401, 9.069, 8.886], [5.882, 9.309, 5.613], [3.297, 9.313, 6.137]], "Si": [[9.313, 1.516, 9.27], [4.887, 7.538, 3.301], [4.799, 9.379, 6.8], [3.312, 6.062, 0.968], [8.735, 9.582, 7.169], [9.454, 4.364, 8.69], [0.79, 9.11, 9.011], [9.365, 0.359, 1.279], [2.391, 2.945, 5.855], [7.644, 7.855, 2.004], [0.408, 6.186, 9.936], [9.404, 2.436, 3.382], [7.177, 2.508, 1.467], [3.084, 3.436, 0.077], [3.319, 7.751, 8.469], [3.067, 5.672, 4.606], [6.294, 5.65, 5.02], [8.307, 4.915, 2.679], [4.49, 1.997, 8.093], [6.706, 4.202, 7.638], [4.489, 1.033, 0.889], [2.695, 8.678, 4.771], [7.125, 8.477, 4.979], [1.318, 4.482, 2.155]], "Ti": [[6.184, 8.723, 9.274]]}}, "structure_relaxed_by_dft": {"cubic_cell_side_angstrom": 10.139, "positions_angstrom": {"Al": [[7.317, 5.632, 0.102], [9.427, 2.599, 6.551], [2.056, 1.07, 3.105], [9.889, 0.136, 4.497], [2.239, 5.157, 7.517]], "N": [[4.876, 8.167, 7.942], [6.569, 8.125, 3.289], [1.542, 5.813, 1.034], [9.065, 5.367, 9.975], [9.844, 4.048, 2.804], [2.766, 4.614, 5.854], [0.085, 1.008, 2.644], [8.389, 3.92, 7.425], [4.762, 6.203, 4.403], [3.851, 1.993, 9.712], [0.094, 0.231, 9.93], [8.587, 9.286, 5.431], [9.458, 1.855, 4.947], [7.558, 9.049, 8.262], [8.262, 1.555, 0.527]], "O": [[0.972, 3.011, 6.713], [7.31, 4.259, 1.44], [2.254, 7.128, 4.731], [3.334, 0.811, 1.97], [2.515, 6.862, 7.459], [0.624, 5.394, 8.354], [1.502, 9.69, 4.234], [4.002, 4.591, 0.879], [7.127, 6.959, 5.595], [10.062, 2.929, 9.174], [8.577, 6.489, 2.325], [6.908, 7.33, 0.611], [0.331, 7.75, 9.762], [5.673, 2.046, 1.504], [7.314, 4.931, 3.975], [3.457, 2.239, 6.844], [4.226, 6.95, 1.971], [2.29, 2.212, 4.403], [8.633, 9.111, 1.797], [2.784, 4.17, 8.826], [0.126, 9.145, 7.514], [5.302, 9.858, 0.351], [3.93, 8.791, 3.694], [8.904, 1.15, 7.665], [6.026, 4.646, 6.231], [7.825, 2.35, 2.971], [2.418, 4.959, 3.266], [5.075, 0.545, 7.69], [1.898, 3.2, 1.266], [6.47, 5.28, 8.817], [5.835, 2.899, 8.072], [3.572, 6.928, 9.791], [2.397, 9.095, 8.884], [5.888, 9.312, 5.591], [3.3, 9.323, 6.12]], "Si": [[9.299, 1.514, 9.275], [4.895, 7.546, 3.302], [4.802, 9.389, 6.776], [3.322, 6.072, 0.959], [8.714, 9.568, 7.17], [9.458, 4.365, 8.653], [0.79, 9.104, 9.005], [9.362, 0.353, 1.278], [2.364, 2.954, 5.854], [7.655, 7.826, 2.011], [0.411, 6.17, 9.923], [9.414, 2.412, 3.395], [7.187, 2.507, 1.498], [3.094, 3.454, 0.073], [3.314, 7.781, 8.465], [3.066, 5.675, 4.612], [6.282, 5.673, 5.04], [8.327, 4.921, 2.722], [4.477, 2.002, 8.071], [6.691, 4.201, 7.634], [4.502, 1.035, 0.868], [2.712, 8.679, 4.757], [7.125, 8.47, 4.983], [1.326, 4.487, 2.154]], "Ti": [[6.157, 8.682, 9.271]]}}, "run_times": ["a learned potential's quench at 7 K/ps in LAMMPS, 4 melts to a run, 4 runs (399 atoms): 4,714 to 5,205 s each on 4 vCPUs (AMD EPYC).", "a learned potential's quench of 6 small cells in LAMMPS (83 atoms): 313 s on 4 vCPUs (AMD EPYC).", "r²SCAN relaxation, 6 runs (78 to 83 atoms): 25 to 61 s each on 16 vCPUs (AMD EPYC, Intel Xeon).", "r²SCAN single point, 6 runs (78 to 83 atoms): 6 to 10 s each on 16 vCPUs (AMD EPYC).", "HSE06 single point, 6 runs (78 to 83 atoms): 17 to 23 s each on 16 vCPUs (AMD EPYC)."]}